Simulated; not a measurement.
{"series": "Ordered monolayers: R = dodecyl; bare AlN(10-10); 2.59 molecules per nm²", "what_changes": "the head", "about": "These values are gathered from the members' own records, and the series may have further members that aren't given here. A pair of members is compared in the methods that have both. The methods disagree on it if two put it in opposite orders, each by more than any stated margin, and it's otherwise too close to tell if one is within that margin. Signs are counted likewise. A percentage is null where the mean size is within the margin. Agreement between methods doesn't show that they're right.", "quantities": [{"quantity": "the energy of the equation, per molecule, in eV", "methods_and_checks": ["Plane-wave PAW DFT in VASP 6.6.1, at 0 K with no vibrations. rev-vdW-DF2 relaxed the structures, and r²SCAN+rVV10, optB88-vdW and BEEF-vdW are single points on those. These calculations missed our marks against measured monolayers, as their changes of work function are off by 69 to 87%, mostly too negative, and their energies are unchecked. A second, harder search of 55 random layers found a packing over 0.1 eV lower for 3 of them, by up to 0.3 eV (16%). It moved their changes of work function, which depend strongly on the packing, by about 0.14 eV (12%) on average, and by up to 1.6 eV."], "members": [{"member": "R–COOH → RCOO* + H*", "rev-vdW-DF2": -5.35, "r²SCAN+rVV10": -5.63, "optB88-vdW": -5.85, "BEEF-vdW": -5.03}, {"member": "R–NH₂ → RNH₂*", "note": "Protons moved as it relaxed. In each cell the molecules have given 2 to the face, where by the equation they give none. The values are of the relaxed structure.", "rev-vdW-DF2": -3.43, "r²SCAN+rVV10": -3.55, "optB88-vdW": -3.86, "BEEF-vdW": -3.09}, {"member": "R–OH → RO* + H*", "rev-vdW-DF2": -4.04, "r²SCAN+rVV10": -4.26, "optB88-vdW": -4.52, "BEEF-vdW": -3.69}, {"member": "R–PO(OH)₂ → RPO₃H* + H*", "note": "Protons moved as it relaxed. In each cell the molecules have given 4 to the face, where by the equation they give 2. The values are of the relaxed structure.", "rev-vdW-DF2": -7.29, "r²SCAN+rVV10": -7.69, "optB88-vdW": -7.87, "BEEF-vdW": -6.93}, {"member": "R–SH → RS* + H*", "rev-vdW-DF2": -3.94, "r²SCAN+rVV10": -4.1, "optB88-vdW": -4.35, "BEEF-vdW": -3.56}, {"member": "R–SO₃H → RSO₃* + H*", "rev-vdW-DF2": -5.77, "r²SCAN+rVV10": -6.09, "optB88-vdW": -6.3, "BEEF-vdW": -5.44}], "agreement": {"margin": 0.1, "all methods": {"on_each_member's_sign": {"agree": 6, "disagree": 0}, "on_each_pair's_order": {"agree": 14, "disagree": 0, "too_close_to_tell": 1}}, "r²SCAN+rVV10 against rev-vdW-DF2": {"on_each_member's_sign": {"agree": 6, "disagree": 0}, "on_each_pair's_order": {"agree": 14, "disagree": 0, "too_close_to_tell": 1}, "mean_difference": -0.25, "mean_absolute_difference_as_percent_of_the_mean_size": 5.0, "mean_absolute_difference_in_changes_between_members_as_percent_of_their_mean_size": 7.4}, "optB88-vdW against rev-vdW-DF2": {"on_each_member's_sign": {"agree": 6, "disagree": 0}, "on_each_pair's_order": {"agree": 14, "disagree": 0, "too_close_to_tell": 1}, "mean_difference": -0.488, "mean_absolute_difference_as_percent_of_the_mean_size": 9.8, "mean_absolute_difference_in_changes_between_members_as_percent_of_their_mean_size": 4.5}, "BEEF-vdW against rev-vdW-DF2": {"on_each_member's_sign": {"agree": 6, "disagree": 0}, "on_each_pair's_order": {"agree": 14, "disagree": 0, "too_close_to_tell": 1}, "mean_difference": 0.347, "mean_absolute_difference_as_percent_of_the_mean_size": 7.0, "mean_absolute_difference_in_changes_between_members_as_percent_of_their_mean_size": 1.5}}}, {"quantity": "the change of work function, in eV", "methods_and_checks": ["Plane-wave PAW DFT in VASP 6.6.1, at 0 K with no vibrations. rev-vdW-DF2 relaxed the structures, and r²SCAN+rVV10, optB88-vdW and BEEF-vdW are single points on those. These calculations missed our marks against measured monolayers, as their changes of work function are off by 69 to 87%, mostly too negative, and their energies are unchecked. A second, harder search of 55 random layers found a packing over 0.1 eV lower for 3 of them, by up to 0.3 eV (16%). It moved their changes of work function, which depend strongly on the packing, by about 0.14 eV (12%) on average, and by up to 1.6 eV."], "members": [{"member": "R–COOH → RCOO* + H*", "rev-vdW-DF2": -1.48, "r²SCAN+rVV10": -1.5, "optB88-vdW": -1.49, "BEEF-vdW": -1.41}, {"member": "R–NH₂ → RNH₂*", "note": "Protons moved as it relaxed. In each cell the molecules have given 2 to the face, where by the equation they give none. The values are of the relaxed structure.", "rev-vdW-DF2": -0.95, "r²SCAN+rVV10": -0.91, "optB88-vdW": -0.94, "BEEF-vdW": -0.85}, {"member": "R–OH → RO* + H*", "rev-vdW-DF2": -0.27, "r²SCAN+rVV10": -0.22, "optB88-vdW": -0.26, "BEEF-vdW": -0.16}, {"member": "R–PO(OH)₂ → RPO₃H* + H*", "note": "Protons moved as it relaxed. In each cell the molecules have given 4 to the face, where by the equation they give 2. The values are of the relaxed structure.", "rev-vdW-DF2": 1.11, "r²SCAN+rVV10": 1.23, "optB88-vdW": 1.14, "BEEF-vdW": 1.28}, {"member": "R–SH → RS* + H*", "rev-vdW-DF2": -0.69, "r²SCAN+rVV10": -0.66, "optB88-vdW": -0.69, "BEEF-vdW": -0.61}, {"member": "R–SO₃H → RSO₃* + H*", "rev-vdW-DF2": -0.31, "r²SCAN+rVV10": -0.28, "optB88-vdW": -0.31, "BEEF-vdW": -0.24}], "agreement": {"margin": 0.3, "all methods": {"on_each_member's_sign": {"agree": 4, "disagree": 0, "too_close_to_tell": 2}, "on_each_pair's_order": {"agree": 13, "disagree": 0, "too_close_to_tell": 2}}, "r²SCAN+rVV10 against rev-vdW-DF2": {"on_each_member's_sign": {"agree": 4, "disagree": 0, "too_close_to_tell": 2}, "on_each_pair's_order": {"agree": 13, "disagree": 0, "too_close_to_tell": 2}, "mean_difference": 0.0417, "mean_absolute_difference_as_percent_of_the_mean_size": 6.0, "mean_absolute_difference_in_changes_between_members_as_percent_of_their_mean_size": 5.0}, "optB88-vdW against rev-vdW-DF2": {"on_each_member's_sign": {"agree": 5, "disagree": 0, "too_close_to_tell": 1}, "on_each_pair's_order": {"agree": 13, "disagree": 0, "too_close_to_tell": 2}, "mean_difference": 0.00667, "mean_absolute_difference_as_percent_of_the_mean_size": 1.2, "mean_absolute_difference_in_changes_between_members_as_percent_of_their_mean_size": 1.6}, "BEEF-vdW against rev-vdW-DF2": {"on_each_member's_sign": {"agree": 4, "disagree": 0, "too_close_to_tell": 2}, "on_each_pair's_order": {"agree": 13, "disagree": 0, "too_close_to_tell": 2}, "mean_difference": 0.1, "mean_absolute_difference_as_percent_of_the_mean_size": 12.5, "mean_absolute_difference_in_changes_between_members_as_percent_of_their_mean_size": 4.2}}}]}